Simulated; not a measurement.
{"property": "segregation of a dopant, solute or vacancy to a planar fault", "host": "Si", "host_structure": "diamond-cubic", "fault": "coherent twin boundary on (1 1 1)", "guest": "interstitial Fe, neutral", "series": ["Interstitials at the coherent twin boundary on (1 1 1) in diamond-cubic Si"], "definition": "A segregation energy is that of the cell with the guest at a site, less that with it at the reference, 6.7 Å from the fault's middle. A negative one means that the fault binds the guest. The record is for this charge alone, which needn't be the stable one.", "method": "r²SCAN, with plane waves and PAW, in a fixed periodic cell of 288 sites, in which the faults lie 19 Å apart and the guest 13.3 Å from its images. The learned potential PET-MAD, which knows no charge, relaxed 18 starts, in the empty spheres and bonds near the fault and far from it. r²SCAN relaxed every atom from 7 starts, among them the potential's lowest forms, shaken and without symmetry. The plane waves faded out smoothly about a cutoff of 510 eV, with Gaussian smearing of 0.01 eV, and energies are taken to zero width. The k-mesh was 2×2×1, shifted off Γ. The DFT code's search for lower electronic states ran on each final structure, and included magnetic ones. HSE06 and PBEsol repeated the main sites as single points on r²SCAN's structures, at 390 and 390 eV. The structures were scaled by 0.998 for PBEsol, which brings the pure host to that functional's own volume. There is no spin–orbit coupling, and no vibration or temperature. Neighbours are listed out to 2.88 Å, or to 1.22 times the nearest one's distance if that is more.", "known_errors": "No segregation energy has been checked against a measurement. Wider or longer cells moved ten guests' energies by 0.003 eV (3%) on average, and at most by 0.019. A search with about three times the starts, and harder shakes, changed one of 32 cases drawn at random by over 0.01 eV: an interstitial H, by 0.08. None of those guests had a lone pair.", "segregation_energy_on_the_lowest_site_found_in_the_fault's_own_layers_eV": {"r2SCAN": -0.016, "HSE06": 0.08, "PBEsol": -0.257}, "agreement": "The methods disagree on the sign. They span 0.337, or 286% of their mean size.", "sites": [{"height_ang": 0.0, "segregation_energy_eV": {"r2SCAN": -0.016, "HSE06": 0.08, "PBEsol": -0.257}, "r2SCAN": {"neighbours_ang": "2 Si at 2.196, 6 Si at 2.493", "bader_charge_e": -0.07, "moment_muB": 1.68, "gap_on_a_mesh_that_misses_the_band_edges_eV": 0.76}}, {"height_ang": 0.0, "segregation_energy_eV": {"r2SCAN": 0.212}, "r2SCAN": {"neighbours_ang": "2 Si at 2.200, 4 Si at 2.391", "bader_charge_e": -0.09, "moment_muB": 1.64, "gap_on_a_mesh_that_misses_the_band_edges_eV": 0.83}}, {"height_ang": -0.7, "segregation_energy_eV": {"r2SCAN": 0.559}, "r2SCAN": {"neighbours_ang": "3 Si at 2.322, 3 Si at 2.585", "bader_charge_e": 0.18, "moment_muB": 1.94, "gap_on_a_mesh_that_misses_the_band_edges_eV": 0.54}}, {"height_ang": -3.57, "segregation_energy_eV": {"r2SCAN": 0.017}, "r2SCAN": {"neighbours_ang": "3 Si at 2.384, 1 Si at 2.404, 3 Si at 2.717, 3 Si at 2.739", "bader_charge_e": 0.22, "moment_muB": 1.91, "gap_on_a_mesh_that_misses_the_band_edges_eV": 0.76}}, {"height_ang": -6.69, "role": "the reference", "stands_at_eV": 0.0, "r2SCAN": {"neighbours_ang": "4 Si at 2.389, 3 Si at 2.727, 3 Si at 2.731", "bader_charge_e": 0.22, "moment_muB": 1.93, "gap_on_a_mesh_that_misses_the_band_edges_eV": 0.79}}, {"height_ang": 9.05, "segregation_energy_eV": {"r2SCAN": 0.001}, "r2SCAN": {"neighbours_ang": "4 Si at 2.389, 6 Si at 2.728", "bader_charge_e": 0.22, "moment_muB": 1.92, "gap_on_a_mesh_that_misses_the_band_edges_eV": 0.79}}, {"height_ang": 9.44, "segregation_energy_eV": {"r2SCAN": 0.645}, "r2SCAN": {"neighbours_ang": "2 Si at 2.284, 2 Si at 2.348, 2 Si at 2.354", "bader_charge_e": 0.03, "moment_muB": 1.78, "gap_on_a_mesh_that_misses_the_band_edges_eV": 0.52}}], "relaxation_volume_at_the_reference_from_the_cell's_pressure_r2SCAN_ang3": 0.4, "clean_fault_r2SCAN": {"energy_mJ_per_m2": 18.7, "expansion_along_the_normal_ang": 0.017, "volume_for_each_site_ang3": 20.19}, "perfect_crystal_r2SCAN": {"space_group": "Fd-3m (227)", "unstrained_cell_to_which_the_indices_refer": {"a_ang": 5.444, "b_ang": 5.444, "c_ang": 5.444, "alpha": 90.0, "beta": 90.0, "gamma": 90.0}, "bulk_modulus_at_fixed_shape_and_sites_GPa": 97, "unstrained_gap_eV": 0.77}, "structures_r2SCAN": {"about": "The atoms are those nearest the guest, in Å from it, with z along the fault's normal.", "cell_ang": [[11.55, -6.668, 0.0], [0.0, 13.336, 0.0], [0.0, 0.0, 37.755]], "at_a_height_of_0.0_ang": ["Fe 0.000 0.000 0.000", "Si 0.001 0.000 -2.196", "Si 0.001 0.000 2.196", "Si -1.899 -1.097 -1.183", "Si -1.900 -1.097 1.186", "Si 0.000 2.195 -1.183", "Si 1.901 -1.097 -1.183", "Si 0.001 2.194 1.185", "Si 1.901 -1.097 1.185", "Si -3.837 0.001 -1.967", "Si 1.920 3.323 -1.967", "Si -1.917 -3.324 -1.967", "Si 1.918 -3.324 -1.967", "Si -1.920 3.323 -1.967", "Si 3.838 0.001 -1.967", "Si 3.838 0.002 1.969", "Si -1.917 -3.324 1.969", "Si 1.918 -3.324 1.969", "Si -3.837 0.002 1.969", "Si -1.920 3.322 1.969", "Si 1.921 3.323 1.969"], "at_the_reference": ["Fe 0.000 0.000 0.000", "Si 1.951 1.126 -0.793", "Si -1.951 1.127 -0.793", "Si 0.001 -2.253 -0.793", "Si 0.000 0.000 2.391", "Si -1.929 -1.114 -1.571", "Si 0.000 2.229 -1.571", "Si 1.930 -1.115 -1.571", "Si 1.930 1.114 1.579", "Si 0.000 -2.228 1.579", "Si -1.930 1.114 1.579"]}, "run_times": ["r²SCAN relaxation of the perfect crystal, in the DFT code (2 atoms): 6 s on 8 vCPUs (AMD EPYC).", "r²SCAN relaxation of a fault, with single points of it and of the perfect crystal, in the DFT code (24 atoms): 32 s on 16 vCPUs (AMD EPYC).", "a search of a guest's sites and forms on the learned potential PET-MAD (288 atoms): 281 s on 16 vCPUs (AMD EPYC).", "r²SCAN runs of the wide cell without a guest, in the DFT code, 2 runs (288 atoms): 49 to 71 s each on 16 vCPUs (AMD EPYC, Intel Xeon).", "r²SCAN relaxation and single point of a guest at one site, in the DFT code, 7 runs (289 atoms): 1,160 to 3,975 s each on 16 vCPUs (AMD EPYC, Intel Xeon).", "HSE06 single points on r²SCAN's structures, in the DFT code (289 atoms): 90 s on one H100.", "PBEsol search for the perfect crystal's volume, in the DFT code (2 atoms): 4 s on 8 vCPUs (AMD EPYC).", "PBEsol single points on r²SCAN's structures, in the DFT code, 2 runs (289 atoms): 304 to 604 s each on 16 vCPUs (AMD EPYC, Intel Xeon)."]}